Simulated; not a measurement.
{"property": "segregation of a dopant, solute or vacancy to a planar fault", "host": "Al3Sc", "host_structure": "L1₂", "fault": "superlattice intrinsic stacking fault on (1 1 1), with a shift of 1/3[-1 -1 2]", "guest": "Hf on a site of Sc", "series": ["Guests on sites of Sc at the superlattice intrinsic stacking fault on (1 1 1), with a shift of 1/3[-1 -1 2] in L1₂ Al3Sc"], "definition": "A segregation energy is that of the cell with the guest at a site, less that with it at the reference, 10.6 Å from the fault's middle. A negative one means that the fault binds the guest.", "method": "r²SCAN, with plane waves and PAW, in a fixed periodic cell of 120 sites, in which the faults lie 24 Å apart and the guest 10.0 Å from its images. The learned potential PET-MAD, which knows no charge, relaxed 15 starts, with the guest or its neighbours pushed off each site. r²SCAN relaxed every atom, from each ideal site, keeping each start's symmetry. The plane waves faded out smoothly about a cutoff of 330 eV, with Gaussian smearing of 0.2 eV, and energies are taken to zero width. It was relaxed on 3×3×1 k-points, and its energy is on 7×7×2. The DFT code's search for lower electronic states ran on each final structure, on the coarser mesh, and included magnetic ones. PBEsol and RPBE repeated the main sites as single points on r²SCAN's structures, at 300 and 300 eV. The structures were scaled by 0.996 for PBEsol and 1.013 for RPBE, which brings the pure host to that functional's own volume. There is no spin–orbit coupling, and no vibration or temperature. Neighbours are listed out to 3.53 Å, or to 1.22 times the nearest one's distance if that is more.", "known_errors": "These segregation energies haven't been checked against measurements. Wider or longer cells, or denser k-meshes, moved the energies of ten substitutional solutes in nonmagnetic elemental metals by 0.005 eV (5%) on average, and at most by 0.02. Larger cells weren't tried in compounds. A search with three times the starts and no symmetry changed one of 13 cases drawn at random, none of them an interstitial, by over 0.01 eV. That was Ni in TiN, by 0.06, which can leave its site in several directions. A metal's expansion is an estimate, corrected by the finer mesh's stress and a guessed stiffness, and can differ by 0.05 Å from its relaxed structure's.", "segregation_energy_on_the_site_nearest_the_fault's_middle_eV": {"r2SCAN": 0.095, "PBEsol": 0.078, "RPBE": 0.072}, "agreement": "The methods agree on the sign. They span 0.023, or 28% of their mean size.", "lowest_site_near_the_fault": {"height_ang": 5.85, "segregation_energy_eV": {"r2SCAN": 0.015, "PBEsol": 0.013, "RPBE": 0.011}}, "sites": [{"height_ang": 1.14, "segregation_energy_eV": {"r2SCAN": 0.095, "PBEsol": 0.078, "RPBE": 0.072}, "r2SCAN": {"without_the_guest": {"neighbours_ang": "9 Al at 2.891, 3 Al at 2.910", "bader_charge_e": 1.28}, "neighbours_ang": "3 Al at 2.879, 6 Al at 2.890, 3 Al at 2.919", "move_off_the_site_ang": 0.02, "bader_charge_e": 0.82, "segregation_on_the_coarser_mesh_eV": 0.089}}, {"height_ang": 3.5, "segregation_energy_eV": {"r2SCAN": 0.025, "PBEsol": 0.016, "RPBE": 0.017}, "r2SCAN": {"without_the_guest": {"neighbours_ang": "9 Al at 2.891, 3 Al at 2.919", "bader_charge_e": 1.26}, "neighbours_ang": "3 Al at 2.874, 6 Al at 2.889, 3 Al at 2.925", "move_off_the_site_ang": 0.03, "bader_charge_e": 0.73, "segregation_on_the_coarser_mesh_eV": 0.018}}, {"height_ang": 5.85, "segregation_energy_eV": {"r2SCAN": 0.015, "PBEsol": 0.013, "RPBE": 0.011}, "r2SCAN": {"without_the_guest": {"neighbours_ang": "3 Al at 2.881, 6 Al at 2.890, 3 Al at 2.902", "bader_charge_e": 1.26}, "neighbours_ang": "3 Al at 2.879, 6 Al at 2.891, 3 Al at 2.897", "move_off_the_site_ang": 0.0, "bader_charge_e": 0.76, "segregation_on_the_coarser_mesh_eV": 0.011}}, {"height_ang": 8.22, "segregation_energy_eV": {"r2SCAN": -0.01}, "r2SCAN": {"without_the_guest": {"neighbours_ang": "12 Al at 2.891", "bader_charge_e": 1.26}, "neighbours_ang": "12 Al at 2.889", "move_off_the_site_ang": 0.0, "bader_charge_e": 0.75, "segregation_on_the_coarser_mesh_eV": -0.012}}, {"height_ang": 10.58, "role": "the reference", "stands_at_eV": 0.0, "r2SCAN": {"without_the_guest": {"neighbours_ang": "12 Al at 2.891", "bader_charge_e": 1.26}, "neighbours_ang": "12 Al at 2.890", "move_off_the_site_ang": 0.0, "bader_charge_e": 0.76}}], "change_in_the_fault's_energy_for_each_percent_of_those_sites_mJ_per_m2": {"about": "It's an estimate for dilute guests spread at random, with no segregation. One part sums the energies on the 6 atomic planes of Sc nearest the fault, and is uncertain by about 0.3, from the reference alone. The other is from the fault's own stress, as each per cent changes the lattice by −0.01%, taken as alike along all axes.", "r2SCAN": 1.9, "its_parts": {"from_the_sites": 1.5, "from_the_lattice": 0.4}}, "relaxation_volume_at_the_reference_from_the_cell's_pressure_r2SCAN_ang3": -2.0, "clean_fault_r2SCAN": {"energy_mJ_per_m2": 224, "expansion_along_the_normal_ang": -0.08, "volume_for_each_site_ang3": 17.03}, "perfect_crystal_r2SCAN": {"space_group": "Pm-3m (221)", "unstrained_cell_to_which_the_indices_refer": {"a_ang": 4.087, "b_ang": 4.087, "c_ang": 4.087, "alpha": 90.0, "beta": 90.0, "gamma": 90.0}, "bulk_modulus_at_fixed_shape_and_sites_GPa": 94}, "structures_r2SCAN": {"about": "The atoms are those nearest the guest, in Å from it, with z along the fault's normal.", "cell_ang": [[8.669, -5.005, 0.0], [0.0, 10.01, 0.0], [-2.89, -1.668, 23.551]], "at_a_height_of_1.14_ang": ["Hf 0.000 0.000 0.000", "Al -1.438 -0.830 2.351", "Al 1.436 -0.831 2.353", "Al -0.002 1.659 2.353", "Al -1.516 -2.460 0.007", "Al -2.888 -0.083 0.007", "Al 2.889 -0.082 0.007", "Al 1.515 -2.461 0.006", "Al 1.374 2.543 0.007", "Al -1.374 2.542 0.006", "Al -1.504 -0.868 -2.345", "Al 1.503 -0.869 -2.347", "Al -0.001 1.736 -2.347", "Sc 2.892 1.670 -2.318", "Sc 0.000 -3.340 -2.319", "Sc -2.892 1.670 -2.319", "Sc 2.887 1.667 2.344", "Sc -0.003 -3.337 2.343", "Sc -2.891 1.666 2.343", "Sc 0.002 0.001 -4.706", "Al 4.263 -2.461 0.006", "Al 0.000 4.922 0.006", "Al -4.265 -2.462 0.004", "Al -1.370 4.123 -2.343", "Al 2.885 -3.248 -2.343", "Al 4.257 -0.876 -2.342", "Al 1.370 4.125 -2.342", "Al -1.441 0.832 4.702", "Al 0.000 -1.664 4.702", "Al 1.440 0.832 4.704"], "at_the_reference": ["Hf 0.000 0.000 0.000", "Al 1.446 0.835 -2.356", "Al 1.444 -0.836 2.359", "Al -0.002 1.668 2.359", "Al -1.448 -0.836 2.357", "Al 0.000 -1.672 -2.358", "Al 1.445 -2.503 0.001", "Al -1.448 0.836 -2.358", "Al -1.446 2.503 0.001", "Al -1.445 -2.504 0.000", "Al -2.891 0.000 0.000", "Al 2.891 0.000 0.000", "Al 1.446 2.503 0.000", "Sc -2.889 -1.668 -2.357", "Sc 2.889 -1.668 -2.357", "Sc 0.000 3.336 -2.357", "Sc 2.888 1.667 2.362", "Sc -0.002 -3.337 2.361", "Sc -2.891 1.667 2.361", "Al 4.332 0.839 -2.357", "Al 2.892 3.332 -2.357", "Al 1.440 -4.170 -2.357", "Al -2.892 3.332 -2.357", "Al 4.334 2.502 0.001", "Al 2.890 -3.336 2.358", "Al -1.444 4.171 2.358", "Al -1.445 -0.834 -4.718", "Al -4.334 2.502 0.000", "Al 0.000 -5.005 0.000", "Al -4.335 -0.838 2.358"]}, "run_times": ["r²SCAN relaxation of the perfect crystal, in the DFT code (4 atoms): 14 s on 8 vCPUs (AMD EPYC).", "a search of a boundary's structures on the learned potential PET-MAD (40 atoms): 38 s on 16 vCPUs (Intel Xeon).", "r²SCAN relaxation of a fault, with single points of it and of the perfect crystal, in the DFT code (40 atoms): 290 s on 16 vCPUs (AMD EPYC).", "a search of a guest's sites and forms on the learned potential PET-MAD (120 atoms): 64 s on 16 vCPUs (AMD EPYC).", "r²SCAN runs of the wide cell without a guest, in the DFT code, 2 runs (120 atoms): 54 to 127 s each on 16 vCPUs (AMD EPYC).", "r²SCAN relaxation and single point of a guest at one site, in the DFT code, 5 runs (120 atoms): 228 to 2,725 s each on 16 vCPUs (AMD EPYC, Intel Xeon).", "PBEsol search for the perfect crystal's volume, in the DFT code (4 atoms): 5 s on 8 vCPUs (AMD EPYC).", "PBEsol single points on r²SCAN's structures, in the DFT code, 4 runs (120 atoms): 198 to 771 s each on 16 vCPUs (Intel Xeon).", "RPBE search for the perfect crystal's volume, in the DFT code (4 atoms): 6 s on 8 vCPUs (AMD EPYC).", "RPBE single points on r²SCAN's structures, in the DFT code, 4 runs (120 atoms): 180 to 428 s each on 16 vCPUs (Intel Xeon, Intel Xeon 6975P-C, Intel Xeon Platinum 8259CL, Intel Xeon Platinum 8488C)."]}